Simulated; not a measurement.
{"material": "P4₂/nmc HfO₂(101) on R-3m B₆As(01-12)", "family": "junctions of semiconductors and insulators", "design": {"substrate": "B6As", "film": "HfO2 P4_2/nmc", "fit": 1}, "method": "One abrupt interface between two stoichiometric slabs in vacuum, at 0 K, with the film strained to the substrate. Indices are on the axes of each space group's standard setting. Each crystal was relaxed beforehand in r²SCAN+rVV10 in VASP. The learned potential PET-MAD ranked its faces and endings, and with D3 chose the arrangement, and but for magnetic metals and some other magnets set the film's thinning and inner displacements and each slab's far face, which DFT holds as they are. r²SCAN+rVV10 in our DFT code (PAW, 480 eV, dipole correction) relaxed up to 6 Å on each side of the interface, and the same atoms of each slab alone, for up to three pairs of endings. The values are those of the pair with the highest work of separation less the cost of its two cuts, which is the potential's less what the bare slabs gain in DFT. Band edges are those of the unstrained bulk crystals in HSE06, plus any spin–orbit shift from r²SCAN in VASP, lined up by the atoms' potentials in each slab's middle, and followed to the interface along any field there.", "check_against_measurements": {"summary": "The valence offsets were compared with published measurements on 103 pairs, whatever face was measured, and the conduction offsets on 40, many of them derived from measured gaps. They were 0.91 and 0.93 eV off (root mean square). Half of the valence offsets were within 0.38 eV, but 19 missed by over 1 eV, and the worst by 3.9 eV. Sorted afterwards, those with a face that is said to be made neutral by a partly filled plane, or with a warning of a field, did no better than predicting no change, and those with a gap of over 6 eV were about 1.2 eV off. The work and the dipole are unchecked. About a fifth of the library was added after this comparison: most of its magnets, ordered alloys and semimetals, every crystal of over 24 atoms, and those with Pr, Nd or a noble gas.", "properties": {"valence offset": {"bar": "missed, with a mean error in a change of 0.92 eV, against a bar of 0.35 and 1.76 for predicting no change", "least_change_taken_as_resolved": "0.95 eV"}, "conduction offset": {"bar": "missed, with a mean error in a change of 0.70 eV, against a bar of 0.35 and 1.42 for predicting no change", "least_change_taken_as_resolved": "0.95 eV"}}}, "warnings": ["Nothing tests how far the two crystals would react in time, or whether this interface could be grown. Other faces, endings or oxygen contents can give very different values."], "substrate": {"formula": "B6As", "space_group": "R-3m", "lattice_lengths_A": [6.13, 6.13, 11.879], "face": "(01-12)", "cells_in_the_ending": 1, "outer_planes_before_relaxing": "B₃, As at 0.6 Å, B₃ at 1.1 Å, B₃ at 1.7 Å", "on_the_relaxed_bare_face": "each element's outermost atom lies at a depth of 0.0 Å for B and 0.2 Å for As", "hse06_gap_eV": 3.39, "r2scan_rvv10_gap_without_spin_orbit_coupling_eV": 2.84, "spin_orbit_coupling_included": true, "bare_ionisation_energy_eV": 6.6, "bare_electron_affinity_eV": 3.21}, "film": {"formula": "HfO2", "space_group": "P4_2/nmc", "lattice_lengths_A": [3.564, 3.564, 5.152], "face": "(101)", "cells_in_the_ending": 1, "outer_planes_before_relaxing": "O₂, Hf₂ at 0.9 Å, O₂ at 1.6 Å, O₂ at 3.1 Å", "on_the_relaxed_bare_face": "each element's outermost atom lies at a depth of 0.0 Å for O and 0.9 Å for Hf", "note": "The lattice lengths are the unstrained crystal's, and the bare levels the strained film's.", "hse06_gap_eV": 6.3, "r2scan_rvv10_gap_without_spin_orbit_coupling_eV": 5.16, "spin_orbit_coupling_included": true, "bare_ionisation_energy_eV": 8.39, "bare_electron_affinity_eV": 2.08}, "fit": "3 cells of HfO₂(101) on 2 of B₆As(01-12), with [10-1] along [2-1-10], in 65.1 Å² and 266 atoms; the film is strained by −0.7% and −2.1% in the plane and +2.4% along its normal", "values": {"valence_offset_eV": -2.7, "conduction_offset_eV": 0.21, "work_of_separation_J_per_m2": 2.19, "shortest_distance_across_A": 1.44, "interface_dipole_eV": -0.91, "alignment": "straddling (type I), with the lower conduction edge in B₆As and the higher valence edge in B₆As"}, "standard_errors": {}, "definitions": {"valence_offset_eV": "The film's valence edge less the substrate's.", "conduction_offset_eV": "The film's conduction edge less the substrate's.", "work_of_separation_J_per_m2": "The energy to part the interface into two relaxed slabs, with the film still strained.", "shortest_distance_across_A": "The shortest distance between an atom of the substrate and one of the film.", "interface_dipole_eV": "How far joining raises the film's levels against the substrate's, from where a common vacuum level puts them."}, "search": ["the learned potential PET-MAD, with D3's dispersion, relaxed 32 placings, and has a work of separation of 2.52 J/m² for this one", "B₆As ends, before relaxing and in one cell of its face, in B₃, As at 0.6 Å, B₃ at 1.1 Å, B₃ at 1.7 Å", "HfO₂ ends, before relaxing and in one cell of its face, in O₂, Hf₂ at 0.9 Å, O₂ at 1.6 Å, O₂ at 3.1 Å"], "other_endings": [], "bonding": "shortest distance across 1.44 Å (O–B, the film's atom first); contacts within 1.17 times their covalent radii and 0.7 Å of both atoms' shortest: O–B 6.1 per nm² at 1.44–1.51 Å, Hf–B 3.1 per nm² at 2.36–2.43 Å, Hf–As 3.1 per nm² at 2.91–3.35 Å", "structure": {"cell_A": [[0.0, 6.13, 0.0], [-10.622, 0.0, 0.0], [0.0, 0.0, 53.76]], "symbols": "B B B As B B B B B B As B B B B B B As B B B B B B As B B B B B B As B B B B B B As B B B B B B As B B B B B B As B B B B B B As B B B B B B As B B B B B B As B B B B B B As B B B B B B As B B B B B B As B B B B B B As B B B B B B As B B B B B B As B B B B B B As B B B B B B As B B B B B B As B B B O O Hf Hf O O O O Hf Hf O O O O Hf Hf O O O O Hf Hf O O O O Hf Hf O O O O Hf Hf O O O O Hf Hf O O O O Hf Hf O O O O Hf Hf O O O O Hf Hf O O O O Hf Hf O O O O Hf Hf O O O O Hf Hf O O O O Hf Hf O O O O Hf Hf O O O O Hf Hf O O O O Hf Hf O O O O Hf Hf O O O O Hf Hf O O O O Hf Hf O O O O Hf Hf O O", "substrate_atoms": 140, "positions_from_the_learned_potential_A": [[-1.63, 3.07, 7.0], [-0.24, 2.26, 7.11], [-0.24, 3.87, 7.11], [-2.77, 6.13, 7.17], [-1.69, 1.59, 7.86], [-1.69, 4.54, 7.87], [-4.4, 3.07, 8.19], [-2.68, 3.07, 8.37], [-0.1, 4.5, 8.68], [-0.1, 1.63, 8.68], [-4.34, 0.0, 9.02], [-1.58, 4.02, 9.59], [-1.58, 2.11, 9.59], [-0.08, 3.07, 9.68], [-3.45, 0.0, 10.8], [-1.96, 5.18, 10.86], [-1.96, 0.95, 10.86], [-4.42, 3.06, 11.42], [-3.43, 4.75, 11.83], [-3.43, 1.38, 11.83], [-0.87, 0.0, 12.08], [-4.43, 0.0, 12.32], [-1.87, 1.38, 12.58], [-1.87, 4.75, 12.58], [-0.88, 3.06, 13.0], [-3.33, 0.95, 13.55], [-3.33, 5.18, 13.55], [-1.83, 0.0, 13.61], [-5.24, 3.06, 14.75], [-3.74, 2.12, 14.81], [-3.74, 4.01, 14.81], [-0.87, 0.0, 15.36], [-5.2, 1.68, 15.79], [-5.2, 4.45, 15.79], [-2.64, 3.06, 16.04], [-0.89, 3.06, 16.28], [-3.64, 4.45, 16.53], [-3.64, 1.68, 16.53], [-2.66, 0.0, 16.96], [-5.11, 4.01, 17.51], [-5.11, 2.12, 17.51], [-3.6, 3.06, 17.57], [-1.7, 0.0, 18.71], [-0.2, 5.18, 18.77], [-0.2, 0.95, 18.77], [-2.65, 3.06, 19.32], [-1.66, 4.75, 19.74], [-1.66, 1.38, 19.74], [-4.41, 0.0, 20.0], [-2.66, 0.0, 20.24], [-0.1, 1.38, 20.49], [-0.1, 4.75, 20.49], [-4.43, 3.07, 20.91], [-1.57, 0.96, 21.46], [-1.57, 5.18, 21.45], [-0.09, 0.01, 21.52], [-3.46, 3.08, 22.66], [-1.96, 2.13, 22.72], [-1.97, 4.03, 22.72], [-4.44, 0.01, 23.29], [-3.41, 1.68, 23.7], [-3.43, 4.49, 23.69], [-0.86, 3.08, 23.88], [-4.41, 3.06, 24.17], [-1.85, 4.51, 24.41], [-1.83, 1.67, 24.43], [-0.79, 0.02, 25.01], [-3.3, 3.89, 25.35], [-3.28, 2.17, 25.35], [-1.69, 3.11, 25.42], [-6.94, 3.07, 7.0], [-5.55, 2.26, 7.11], [-5.55, 3.87, 7.11], [-8.08, 6.13, 7.17], [-7.0, 1.59, 7.86], [-7.0, 4.54, 7.87], [-9.71, 3.07, 8.19], [-7.99, 3.07, 8.37], [-5.41, 4.5, 8.68], [-5.41, 1.63, 8.68], [-9.65, 0.0, 9.02], [-6.89, 4.02, 9.59], [-6.89, 2.11, 9.59], [-5.39, 3.07, 9.68], [-8.76, 0.0, 10.8], [-7.27, 5.18, 10.86], [-7.27, 0.95, 10.86], [-9.73, 3.06, 11.42], [-8.74, 4.75, 11.83], [-8.74, 1.38, 11.83], [-6.18, 0.0, 12.08], [-9.74, 0.0, 12.32], [-7.18, 1.38, 12.58], [-7.18, 4.75, 12.58], [-6.19, 3.06, 13.0], [-8.64, 0.95, 13.55], [-8.64, 5.18, 13.55], [-7.14, 0.0, 13.61], [-10.55, 3.06, 14.75], [-9.05, 2.12, 14.81], [-9.05, 4.01, 14.81], [-6.19, 0.0, 15.36], [-10.51, 1.68, 15.79], [-10.51, 4.45, 15.79], [-7.95, 3.06, 16.04], [-6.2, 3.06, 16.28], [-8.95, 4.45, 16.53], [-8.95, 1.68, 16.53], [-7.97, 0.0, 16.96], [-10.42, 4.01, 17.51], [-10.42, 2.12, 17.51], [-8.91, 3.06, 17.57], [-7.01, 0.0, 18.71], [-5.51, 5.18, 18.77], [-5.51, 0.95, 18.77], [-7.96, 3.06, 19.32], [-6.97, 4.75, 19.74], [-6.97, 1.38, 19.74], [-9.72, 0.0, 20.0], [-7.97, 0.0, 20.24], [-5.41, 1.38, 20.49], [-5.41, 4.75, 20.49], [-9.74, 3.06, 20.9], [-6.87, 0.94, 21.47], [-6.87, 5.17, 21.45], [-5.39, 6.13, 21.53], [-8.75, 3.02, 22.63], [-7.25, 2.1, 22.75], [-7.27, 4.0, 22.69], [-9.76, 0.0, 23.27], [-8.71, 1.65, 23.7], [-8.76, 4.45, 23.6], [-6.18, 3.08, 23.94], [-9.75, 3.06, 24.1], [-7.21, 4.51, 24.35], [-7.14, 1.67, 24.49], [-6.13, 6.09, 25.0], [-8.71, 4.0, 25.26], [-8.66, 2.21, 25.38], [-7.14, 3.18, 25.44], [-9.01, 3.49, 46.76], [-7.22, 0.17, 46.57], [-7.21, 2.34, 45.84], [-9.0, 5.36, 45.88], [-8.99, 1.48, 45.2], [-7.23, 4.21, 44.99], [-9.0, 5.53, 43.8], [-7.22, 2.12, 43.56], [-7.23, 4.31, 42.94], [-9.0, 1.26, 42.9], [-9.0, 3.47, 42.29], [-7.23, 0.04, 42.03], [-9.0, 1.4, 40.81], [-7.23, 4.07, 40.53], [-7.23, 0.14, 39.97], [-9.0, 3.25, 39.87], [-9.0, 5.45, 39.31], [-7.23, 2.0, 39.03], [-9.0, 3.38, 37.81], [-7.23, 6.06, 37.52], [-7.23, 2.13, 36.97], [-9.0, 5.24, 36.87], [-9.0, 1.31, 36.31], [-7.23, 3.98, 36.02], [-9.0, 5.37, 34.81], [-7.23, 1.91, 34.52], [-7.23, 4.11, 33.96], [-9.0, 1.09, 33.87], [-9.0, 3.29, 33.31], [-7.23, 5.96, 33.02], [-9.0, 1.23, 31.79], [-7.23, 3.82, 31.46], [-7.29, 6.06, 31.04], [-9.01, 3.06, 30.73], [-8.98, 5.21, 30.29], [-7.34, 1.73, 29.91], [-9.02, 3.21, 28.5], [-7.38, 5.86, 27.98], [-7.12, 1.84, 27.94], [-9.0, 4.9, 27.41], [-8.97, 1.48, 26.64], [-6.59, 3.44, 26.75], [-1.93, 3.49, 46.76], [-0.14, 0.17, 46.57], [-0.13, 2.34, 45.84], [-1.92, 5.36, 45.88], [-1.91, 1.48, 45.2], [-0.15, 4.21, 44.99], [-1.92, 5.53, 43.8], [-0.14, 2.12, 43.56], [-0.15, 4.31, 42.94], [-1.92, 1.26, 42.9], [-1.92, 3.47, 42.29], [-0.15, 0.04, 42.03], [-1.92, 1.4, 40.81], [-0.15, 4.07, 40.53], [-0.15, 0.14, 39.97], [-1.92, 3.25, 39.87], [-1.92, 5.45, 39.31], [-0.15, 2.0, 39.03], [-1.92, 3.38, 37.81], [-0.15, 6.06, 37.52], [-0.15, 2.13, 36.97], [-1.92, 5.24, 36.87], [-1.92, 1.31, 36.31], [-0.15, 3.98, 36.02], [-1.92, 5.37, 34.81], [-0.15, 1.91, 34.52], [-0.15, 4.11, 33.96], [-1.92, 1.09, 33.87], [-1.92, 3.29, 33.31], [-0.15, 5.96, 33.02], [-1.87, 1.2, 31.76], [-0.15, 3.83, 31.46], [-0.07, 6.07, 31.02], [-1.96, 3.02, 30.88], [-1.75, 5.35, 30.16], [-10.61, 1.71, 29.87], [-1.89, 3.15, 28.84], [-10.58, 5.81, 28.11], [-0.2, 1.8, 27.85], [-1.92, 5.04, 28.0], [-2.07, 0.94, 27.64], [-0.93, 3.35, 26.65], [-5.47, 3.49, 46.76], [-3.68, 0.17, 46.57], [-3.67, 2.34, 45.84], [-5.46, 5.36, 45.88], [-5.45, 1.48, 45.2], [-3.69, 4.21, 44.99], [-5.46, 5.53, 43.8], [-3.68, 2.12, 43.56], [-3.69, 4.31, 42.94], [-5.46, 1.26, 42.9], [-5.46, 3.47, 42.29], [-3.69, 0.04, 42.03], [-5.46, 1.4, 40.81], [-3.69, 4.07, 40.53], [-3.69, 0.14, 39.97], [-5.46, 3.25, 39.87], [-5.46, 5.45, 39.31], [-3.69, 2.0, 39.03], [-5.46, 3.38, 37.81], [-3.69, 6.06, 37.52], [-3.69, 2.13, 36.97], [-5.46, 5.24, 36.87], [-5.46, 1.31, 36.31], [-3.69, 3.98, 36.02], [-5.46, 5.37, 34.81], [-3.69, 1.91, 34.52], [-3.69, 4.11, 33.96], [-5.46, 1.09, 33.87], [-5.46, 3.29, 33.31], [-3.69, 5.96, 33.02], [-5.48, 1.21, 31.76], [-3.69, 3.94, 31.41], [-3.72, 6.1, 30.87], [-5.43, 3.04, 30.85], [-5.64, 5.36, 30.15], [-3.68, 1.78, 29.97], [-5.45, 3.21, 28.8], [-3.7, 5.36, 28.86], [-3.65, 2.21, 27.79], [-5.42, 5.08, 27.84], [-5.26, 1.0, 27.68], [-3.64, 4.32, 26.73]], "relaxed_positions_A": [[-1.63, 3.07, 7.0], [-0.24, 2.26, 7.11], [-0.24, 3.87, 7.11], [-2.77, 6.13, 7.17], [-1.69, 1.59, 7.86], [-1.69, 4.54, 7.87], [-4.4, 3.07, 8.19], [-2.68, 3.07, 8.37], [-0.1, 4.5, 8.68], [-0.1, 1.63, 8.68], [-4.34, 0.0, 9.02], [-1.58, 4.02, 9.59], [-1.58, 2.11, 9.59], [-0.08, 3.07, 9.68], [-3.45, 0.0, 10.8], [-1.96, 5.18, 10.86], [-1.96, 0.95, 10.86], [-4.42, 3.06, 11.42], [-3.43, 4.75, 11.83], [-3.43, 1.38, 11.83], [-0.87, 0.0, 12.08], [-4.43, 0.0, 12.32], [-1.87, 1.38, 12.58], [-1.87, 4.75, 12.58], [-0.88, 3.06, 13.0], [-3.33, 0.95, 13.55], [-3.33, 5.18, 13.55], [-1.83, 0.0, 13.61], [-5.24, 3.06, 14.75], [-3.74, 2.12, 14.81], [-3.74, 4.01, 14.81], [-0.87, 0.0, 15.36], [-5.2, 1.68, 15.79], [-5.2, 4.45, 15.79], [-2.64, 3.06, 16.04], [-0.89, 3.06, 16.28], [-3.64, 4.45, 16.53], [-3.64, 1.68, 16.53], [-2.66, 0.0, 16.96], [-5.11, 4.01, 17.51], [-5.11, 2.12, 17.51], [-3.6, 3.06, 17.57], [-1.7, 0.0, 18.71], [-0.2, 5.18, 18.77], [-0.2, 0.95, 18.77], [-2.65, 3.06, 19.32], [-1.66, 4.75, 19.74], [-1.66, 1.38, 19.74], [-4.41, 0.0, 20.0], [-2.66, 0.0, 20.24], [-0.1, 1.38, 20.49], [-0.1, 4.75, 20.49], [-4.43, 3.06, 20.91], [-1.57, 0.96, 21.46], [-1.57, 5.19, 21.46], [-0.08, 0.01, 21.53], [-3.47, 3.08, 22.66], [-1.97, 2.11, 22.74], [-1.98, 4.04, 22.72], [-4.44, 0.03, 23.3], [-3.41, 1.69, 23.72], [-3.43, 4.49, 23.68], [-0.87, 3.08, 23.9], [-4.42, 3.08, 24.17], [-1.86, 4.52, 24.41], [-1.84, 1.68, 24.48], [-0.8, 0.01, 25.03], [-3.3, 3.91, 25.34], [-3.31, 2.19, 25.39], [-1.72, 3.13, 25.44], [-6.94, 3.07, 7.0], [-5.55, 2.26, 7.11], [-5.55, 3.87, 7.11], [-8.08, 6.13, 7.17], [-7.0, 1.59, 7.86], [-7.0, 4.54, 7.87], [-9.71, 3.07, 8.19], [-7.99, 3.07, 8.37], [-5.41, 4.5, 8.68], [-5.41, 1.63, 8.68], [-9.65, 0.0, 9.02], [-6.89, 4.02, 9.59], [-6.89, 2.11, 9.59], [-5.39, 3.07, 9.68], [-8.76, 0.0, 10.8], [-7.27, 5.18, 10.86], [-7.27, 0.95, 10.86], [-9.73, 3.06, 11.42], [-8.74, 4.75, 11.83], [-8.74, 1.38, 11.83], [-6.18, 0.0, 12.08], [-9.74, 0.0, 12.32], [-7.18, 1.38, 12.58], [-7.18, 4.75, 12.58], [-6.19, 3.06, 13.0], [-8.64, 0.95, 13.55], [-8.64, 5.18, 13.55], [-7.14, 0.0, 13.61], [-10.55, 3.06, 14.75], [-9.05, 2.12, 14.81], [-9.05, 4.01, 14.81], [-6.19, 0.0, 15.36], [-10.51, 1.68, 15.79], [-10.51, 4.45, 15.79], [-7.95, 3.06, 16.04], [-6.2, 3.06, 16.28], [-8.95, 4.45, 16.53], [-8.95, 1.68, 16.53], [-7.97, 0.0, 16.96], [-10.42, 4.01, 17.51], [-10.42, 2.12, 17.51], [-8.91, 3.06, 17.57], [-7.01, 0.0, 18.71], [-5.51, 5.18, 18.77], [-5.51, 0.95, 18.77], [-7.96, 3.06, 19.32], [-6.97, 4.75, 19.74], [-6.97, 1.38, 19.74], [-9.72, 0.0, 20.0], [-7.97, 0.0, 20.24], [-5.41, 1.38, 20.49], [-5.41, 4.75, 20.49], [-9.74, 3.06, 20.9], [-6.88, 0.94, 21.47], [-6.88, 5.17, 21.45], [-5.38, 6.13, 21.53], [-8.77, 3.03, 22.64], [-7.27, 2.09, 22.75], [-7.29, 4.01, 22.7], [-9.76, 0.0, 23.29], [-8.73, 1.66, 23.73], [-8.77, 4.45, 23.62], [-6.19, 3.09, 23.94], [-9.75, 3.07, 24.13], [-7.22, 4.51, 24.37], [-7.15, 1.68, 24.51], [-6.13, 6.09, 25.0], [-8.71, 4.01, 25.3], [-8.66, 2.23, 25.41], [-7.14, 3.19, 25.44], [-9.04, 3.63, 46.78], [-7.26, 0.32, 46.6], [-7.25, 2.49, 45.86], [-9.03, 5.51, 45.9], [-9.03, 1.63, 45.22], [-7.26, 4.36, 45.01], [-9.03, 5.68, 43.82], [-7.26, 2.26, 43.58], [-7.26, 4.46, 42.96], [-9.03, 1.41, 42.93], [-9.03, 3.62, 42.32], [-7.26, 0.19, 42.05], [-9.03, 1.55, 40.84], [-7.26, 4.22, 40.55], [-7.26, 0.29, 39.99], [-9.03, 3.4, 39.89], [-9.03, 5.6, 39.33], [-7.26, 2.14, 39.05], [-9.03, 3.53, 37.83], [-7.26, 6.2, 37.55], [-7.26, 2.28, 36.99], [-9.03, 5.38, 36.89], [-9.03, 1.46, 36.33], [-7.26, 4.13, 36.05], [-9.03, 5.52, 34.83], [-7.26, 2.06, 34.55], [-7.26, 4.26, 33.99], [-9.03, 1.24, 33.89], [-9.03, 3.44, 33.33], [-7.26, 6.11, 33.05], [-9.04, 1.39, 31.82], [-7.29, 3.92, 31.51], [-7.3, 6.21, 31.06], [-9.03, 3.21, 30.71], [-9.0, 5.35, 30.34], [-7.39, 1.83, 29.9], [-9.05, 3.38, 28.48], [-7.38, 5.91, 28.0], [-7.12, 1.93, 27.93], [-9.06, 5.08, 27.38], [-9.01, 1.48, 26.69], [-6.49, 3.44, 26.7], [-1.96, 3.63, 46.78], [-0.18, 0.32, 46.6], [-0.17, 2.49, 45.86], [-1.95, 5.51, 45.9], [-1.94, 1.63, 45.22], [-0.18, 4.36, 45.01], [-1.95, 5.68, 43.82], [-0.18, 2.26, 43.58], [-0.18, 4.46, 42.96], [-1.95, 1.41, 42.93], [-1.95, 3.62, 42.32], [-0.18, 0.19, 42.05], [-1.95, 1.55, 40.84], [-0.18, 4.22, 40.55], [-0.18, 0.29, 39.99], [-1.95, 3.4, 39.89], [-1.95, 5.6, 39.33], [-0.18, 2.14, 39.05], [-1.95, 3.53, 37.83], [-0.18, 6.2, 37.55], [-0.18, 2.28, 36.99], [-1.95, 5.38, 36.89], [-1.95, 1.46, 36.33], [-0.18, 4.13, 36.05], [-1.95, 5.52, 34.83], [-0.18, 2.06, 34.55], [-0.18, 4.26, 33.99], [-1.95, 1.24, 33.89], [-1.95, 3.44, 33.33], [-0.18, 6.11, 33.05], [-1.88, 1.35, 31.81], [-0.17, 3.98, 31.48], [-0.1, 6.21, 31.02], [-1.97, 3.16, 30.89], [-1.82, 5.48, 30.22], [-10.66, 1.86, 29.9], [-1.95, 3.3, 28.87], [-10.65, 5.92, 28.24], [-0.24, 1.91, 27.88], [-1.98, 5.17, 28.01], [-2.1, 1.07, 27.74], [-0.97, 3.4, 26.67], [-5.5, 3.63, 46.78], [-3.72, 0.32, 46.6], [-3.71, 2.49, 45.86], [-5.49, 5.51, 45.9], [-5.49, 1.63, 45.22], [-3.72, 4.36, 45.01], [-5.49, 5.68, 43.82], [-3.72, 2.26, 43.58], [-3.72, 4.46, 42.96], [-5.49, 1.41, 42.93], [-5.49, 3.62, 42.32], [-3.72, 0.19, 42.05], [-5.49, 1.55, 40.84], [-3.72, 4.22, 40.55], [-3.72, 0.29, 39.99], [-5.49, 3.4, 39.89], [-5.49, 5.6, 39.33], [-3.72, 2.14, 39.05], [-5.49, 3.53, 37.83], [-3.72, 6.2, 37.55], [-3.72, 2.28, 36.99], [-5.49, 5.38, 36.89], [-5.49, 1.46, 36.33], [-3.72, 4.13, 36.05], [-5.49, 5.52, 34.83], [-3.72, 2.06, 34.55], [-3.72, 4.26, 33.99], [-5.49, 1.24, 33.89], [-5.49, 3.44, 33.33], [-3.72, 6.11, 33.05], [-5.55, 1.39, 31.82], [-3.69, 4.04, 31.51], [-3.74, 6.22, 30.87], [-5.44, 3.22, 30.85], [-5.6, 5.4, 30.42], [-3.74, 1.92, 30.01], [-5.51, 3.38, 28.81], [-3.78, 5.46, 28.86], [-3.69, 2.32, 27.79], [-5.43, 5.17, 27.68], [-5.29, 1.1, 27.75], [-3.64, 4.43, 26.69]], "largest_force_eV_per_A": 0.067}, "run_times": ["structure search with the learned potential PET-MAD and D3 (266 atoms): 914 s on 16 vCPUs (AMD EPYC).", "r²SCAN+rVV10 potentials and edges of a bulk crystal in our DFT code, 2 runs (6 to 14 atoms): 4 to 6 s each on 16 vCPUs (AMD EPYC).", "HSE06 band edges of a bulk crystal in our DFT code, 2 runs (6 to 14 atoms): 7 s each on 16 vCPUs (AMD EPYC).", "r²SCAN+rVV10 relaxation of a slab in our DFT code, 3 runs (126 to 266 atoms): 182 to 2,909 s each on 16 vCPUs (Intel Xeon).", "r²SCAN+rVV10 single point of a slab in our DFT code, 3 runs (126 to 266 atoms): 42 to 304 s each on 16 vCPUs (Intel Xeon)."]}